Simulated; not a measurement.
{"formula": "Ca2TaN3", "space_group": "Cmce", "property": "lattice thermal conductivity", "of": {"temperature_K": 300}, "method": {"name": "harmonic phonons by finite displacements in r²SCAN", "program": "Our DFT code for the forces and phonopy 4.13 for the interpolation, with our own scripts for the force constants and sums", "known_error": "In our tests of r²SCAN, 11 of 136 crystals with a measured structure had an imaginary mode, and in 7 crystals whose lowest mode was at 20i to 73i cm⁻¹, VASP's lay within 9 cm⁻¹ of it."}, "notes": ["Wavevectors q are in the reciprocal axes of the conventional cell. After ≡ comes the shortest equivalent one.", "The values leave out spin–orbit coupling.", "The remaining notes are on the crystal's structure and ground state.", "The gap in r²SCAN is typically 20 to 30% too narrow, by our tests."], "caution": "Some of these results are doubtful; see the notes after them.", "structure": {"cell": {"a": 5.803, "b": 11.084, "c": 11.65}, "sites": [["Ca", "8f", 0, 0.0371, 0.1463], ["Ca", "8f", 0, 0.1274, 0.5794], ["Ta", "8f", 0, 0.2522, 0.3414], ["N", "8e", 0.25, 0.3197, 0.25], ["N", "8f", 0, 0.0793, 0.363], ["N", "8f", 0, 0.1578, 0.9794]], "relaxed_in": "r²SCAN", "starting_structure": "a guess, made by putting other elements into a known structure and scaling its cell"}, "values": {"conductivity_W_per_m_K": null}, "ground_state": {"method": "r²SCAN", "program": "our DFT code", "energy_above_hull_meV_per_atom": 108, "magnetic_order": "none"}, "notes_on_the_results": {"notes": ["No conductivity was calculated, since the Boltzmann equation needs every phonon to be real.", "There are imaginary modes at 4 of the 6 wavevectors that were calculated. The lowest calculated mode is 107i cm⁻¹ at the zone-boundary point q = (1, 0, 0) ≡ (0, 1, 0). It has 51% of its kinetic energy on Ca and 45% on N, and moves the atoms mostly along a. N moves furthest. So the crystal would distort at 0 K, unless zero-point motion prevents it. Heat can make such a structure stable, which harmonic phonons can't show.", "The remaining notes are on the crystal's structure and ground state.", "The crystal's relaxation moved far from the starting structure.", "The crystal lies 108 meV per atom above another structure of this formula, one built by analogy with a form of Mg₂TaN₃, in space group Cmc2_1."]}, "run_times": {"this_property": ["Our DFT code, r²SCAN single point, 97 runs: from 7 s (24 atoms, 64 k-points) to 76 s (48 atoms, 32 k-points) on 16 vCPUs, summing to 51 min.", "Our DFT code, r²SCAN DFPT permittivity and Born charges with their ground state (24 atoms, 48 k-points, further k-points of its own for the field's response): 29 s on 16 vCPUs (AMD EPYC).", "phonopy, phonon spectrum and thermal properties from given force constants (24 atoms): 6 s on 4 vCPUs (AMD EPYC).", "phonopy, phonon density of states from given force constants (24 atoms): 3 s on 4 vCPUs (AMD EPYC).", "Together these used 14 vCPU-hours."]}}